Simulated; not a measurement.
{"material": "Cmcm Al₂TiO₅(010) on P3₁21 Te(10-10)", "family": "junctions of semiconductors and insulators", "design": {"substrate": "Te", "film": "Al2TiO5", "fit": 1}, "method": "One abrupt interface between two stoichiometric slabs in vacuum, at 0 K, with the film strained to the substrate. Indices are on the axes of each space group's standard setting. Each crystal was relaxed beforehand in r²SCAN+rVV10 in VASP. The learned potential PET-MAD ranked its faces and endings, and with D3 chose the arrangement, and but for magnetic metals and some other magnets set the film's thinning and inner displacements and each slab's far face, which DFT holds as they are. r²SCAN+rVV10 in our DFT code (PAW, 480 eV, dipole correction) relaxed up to 6 Å on each side of the interface, and the same atoms of each slab alone, for up to three pairs of endings. The values are those of the pair with the highest work of separation less the cost of its two cuts, which is the potential's less what the bare slabs gain in DFT. Band edges are those of the unstrained bulk crystals in HSE06, plus any spin–orbit shift from r²SCAN in VASP, lined up by the atoms' potentials in each slab's middle, and followed to the interface along any field there.", "check_against_measurements": {"summary": "The valence offsets were compared with published measurements on 103 pairs, whatever face was measured, and the conduction offsets on 40, many of them derived from measured gaps. They were 0.91 and 0.93 eV off (root mean square). Half of the valence offsets were within 0.38 eV, but 19 missed by over 1 eV, and the worst by 3.9 eV. Sorted afterwards, those with a face that is said to be made neutral by a partly filled plane, or with a warning of a field, did no better than predicting no change, and those with a gap of over 6 eV were about 1.2 eV off. The work and the dipole are unchecked. About a fifth of the library was added after this comparison: most of its magnets, ordered alloys and semimetals, every crystal of over 24 atoms, and those with Pr, Nd or a noble gas.", "properties": {"valence offset": {"bar": "missed, with a mean error in a change of 0.92 eV, against a bar of 0.35 and 1.76 for predicting no change", "least_change_taken_as_resolved": "0.95 eV"}, "conduction offset": {"bar": "missed, with a mean error in a change of 0.70 eV, against a bar of 0.35 and 1.42 for predicting no change", "least_change_taken_as_resolved": "0.95 eV"}}}, "known_limit": "Our DFT code often warns that a k-mesh, which is shifted off Γ, lacks the crystal's symmetry. For 107 bulk crystals with that warning, the HSE06 gaps were within 0.1 eV of VASP's. Its effect on the slabs is untested.", "warnings": ["Nothing tests how far the two crystals would react in time, or whether this interface could be grown. Other faces, endings or oxygen contents can give very different values."], "substrate": {"formula": "Te", "space_group": "P3_121", "lattice_lengths_A": [4.467, 4.467, 5.95], "face": "(10-10)", "cells_in_the_ending": 1, "outer_planes_before_relaxing": "Te, Te at 1.0 Å, Te at 2.1 Å", "hse06_gap_eV": 0.41, "r2scan_rvv10_gap_without_spin_orbit_coupling_eV": 0.34, "spin_orbit_coupling_included": true, "bare_ionisation_energy_eV": 4.7, "bare_electron_affinity_eV": 4.29}, "film": {"formula": "Al2TiO5", "space_group": "Cmcm", "lattice_lengths_A": [3.59, 9.327, 9.641], "face": "(010)", "cells_in_the_ending": 1, "outer_planes_before_relaxing": "O₂, Al₂ at 0.9 Å, TiO₂ at 1.3 Å, O₂ at 1.9 Å", "on_the_relaxed_bare_face": "each element's outermost atom lies at a depth of 0.0 Å for O, 1.0 Å for Al and 1.1 Å for Ti", "note": "The lattice lengths are the unstrained crystal's, and the bare levels the strained film's.", "hse06_gap_eV": 4.72, "r2scan_rvv10_gap_without_spin_orbit_coupling_eV": 3.43, "spin_orbit_coupling_included": false, "bare_ionisation_energy_eV": 9.02, "bare_electron_affinity_eV": 4.3}, "fit": "3 cells of Al₂TiO₅(010) on 4 of Te(10-10), with [100] along [2-42-3], in 106.3 Å² and 264 atoms; the film is strained by +4.5% and −2.0% in the plane and −0.4% along its normal", "values": {"valence_offset_eV": -4.16, "conduction_offset_eV": 0.15, "work_of_separation_J_per_m2": 0.29, "shortest_distance_across_A": 2.94, "interface_dipole_eV": 0.16, "alignment": "between types I and II, as the two conduction edges are nearly level"}, "standard_errors": {}, "definitions": {"valence_offset_eV": "The film's valence edge less the substrate's.", "conduction_offset_eV": "The film's conduction edge less the substrate's.", "work_of_separation_J_per_m2": "The energy to part the interface into two relaxed slabs, with the film still strained.", "shortest_distance_across_A": "The shortest distance between an atom of the substrate and one of the film.", "interface_dipole_eV": "How far joining raises the film's levels against the substrate's, from where a common vacuum level puts them."}, "search": ["the learned potential PET-MAD, with D3's dispersion, relaxed 32 placings, and has a work of separation of 0.39 J/m² for this one", "Te ends, before relaxing and in one cell of its face, in Te, Te at 1.0 Å, Te at 2.1 Å", "Al₂TiO₅ ends, before relaxing and in one cell of its face, in O₂, Al₂ at 0.9 Å, TiO₂ at 1.3 Å, O₂ at 1.9 Å"], "other_endings": [], "bonding": "shortest distance across 2.94 Å (O–Te, the film's atom first); contacts within 1.17 times their covalent radii and 0.7 Å of both atoms' shortest: none", "structure": {"cell_A": [[8.933, 5.95, 0.0], [-8.933, 5.95, 0.0], [0.0, 0.0, 56.0]], "symbols": "Te Te Te Te Te Te Te Te Te Te Te Te Te Te Te Te Te Te Te Te Te Te Te Te Te Te Te Te Te Te Te Te Te Te Te Te Te Te Te Te Te Te Te Te Te Te Te Te Te Te Te Te Te Te Te Te Te Te Te Te Te Te Te Te Te Te Te Te Te Te Te Te O O Al Al Ti O O O O O O Ti Al Al O O O O Al Al Ti O O O O O O Ti Al Al O O O O Al Al Ti O O O O O O Ti Al Al O O O O Al Al Ti O O O O O O Ti Al Al O O O O Al Al Ti O O O O O O Ti Al Al O O O O Al Al Ti O O O O O O Ti Al Al O O O O Al Al Ti O O O O O O Ti Al Al O O O O Al Al Ti O O O O O O Ti Al Al O O O O Al Al Ti O O O O O O Ti Al Al O O O O Al Al Ti O O O O O O Ti Al Al O O O O Al Al Ti O O O O O O Ti Al Al O O O O Al Al Ti O O O O O O Ti Al Al O O", "substrate_atoms": 72, "positions_from_the_learned_potential_A": [[-1.72, 5.84, 7.23], [-3.4, 7.85, 8.14], [-1.65, 9.83, 9.25], [-3.89, 5.94, 11.15], [-1.18, 7.93, 12.16], [5.06, 3.97, 13.19], [-1.64, 5.95, 15.01], [-3.42, 7.93, 16.03], [-1.64, 9.92, 17.06], [-3.87, 5.95, 18.87], [-1.18, 7.93, 19.9], [5.06, 3.97, 20.93], [-1.64, 5.95, 22.74], [-3.42, 7.93, 23.77], [-1.64, 9.93, 24.81], [-3.97, 6.04, 26.6], [-1.26, 8.01, 27.73], [4.86, 4.03, 28.66], [-6.18, 5.84, 7.23], [1.07, 1.9, 8.14], [2.82, 3.88, 9.25], [-8.36, 5.94, 11.15], [-5.65, 7.93, 12.16], [0.59, 3.97, 13.19], [-6.11, 5.95, 15.01], [1.05, 1.98, 16.03], [2.83, 3.97, 17.06], [-8.34, 5.95, 18.87], [-5.65, 7.93, 19.9], [0.59, 3.97, 20.93], [-6.11, 5.95, 22.74], [1.05, 1.98, 23.77], [2.81, 3.97, 24.8], [-8.44, 5.95, 26.68], [-5.77, 7.99, 27.66], [0.44, 4.01, 28.68], [2.75, 5.84, 7.23], [1.07, 7.85, 8.14], [2.82, 9.83, 9.25], [0.57, 5.94, 11.15], [3.28, 7.93, 12.16], [0.59, 9.92, 13.19], [2.83, 5.95, 15.01], [1.05, 7.93, 16.03], [2.83, 9.92, 17.06], [0.59, 5.95, 18.87], [3.28, 7.93, 19.9], [0.59, 9.92, 20.93], [2.83, 5.95, 22.74], [1.05, 7.93, 23.77], [2.81, 9.92, 24.79], [0.5, 6.02, 26.7], [3.24, 8.01, 27.77], [0.48, 9.97, 28.67], [7.22, 5.84, 7.23], [5.54, 7.85, 8.14], [-1.65, 3.88, 9.25], [5.04, 5.94, 11.15], [-1.18, 1.98, 12.16], [-3.87, 3.97, 13.19], [7.29, 5.95, 15.01], [5.52, 7.93, 16.03], [-1.64, 3.97, 17.06], [5.06, 5.95, 18.87], [-1.18, 1.98, 19.9], [-3.87, 3.97, 20.93], [7.29, 5.95, 22.74], [5.52, 7.93, 23.77], [-1.66, 3.97, 24.78], [4.99, 5.98, 26.66], [-1.29, 2.0, 27.77], [-3.94, 4.06, 28.59], [-0.21, 2.39, 48.77], [-2.01, 4.66, 48.77], [3.1, 9.79, 47.73], [0.64, 1.23, 47.72], [1.86, 5.51, 47.75], [2.3, 1.97, 47.54], [-4.52, 5.1, 47.54], [-4.09, 7.5, 47.01], [0.38, 4.52, 46.81], [0.02, 2.04, 46.2], [-2.24, 5.01, 46.2], [-5.58, 6.5, 46.21], [-0.73, 5.98, 45.83], [1.49, 3.06, 45.83], [-6.41, 7.55, 44.97], [-4.74, 5.45, 44.97], [1.2, 3.5, 44.11], [-0.45, 5.54, 44.11], [-4.41, 4.94, 43.23], [2.19, 2.11, 43.23], [0.38, 4.52, 42.85], [3.75, 3.0, 42.8], [-2.99, 6.04, 42.79], [-5.58, 6.51, 42.33], [1.87, 5.51, 42.11], [1.48, 3.06, 41.64], [-0.72, 5.97, 41.64], [-4.09, 7.5, 41.58], [0.7, 7.07, 41.2], [3.04, 3.95, 41.2], [-4.92, 8.52, 40.3], [-3.26, 6.47, 40.3], [-0.28, 2.51, 39.49], [-1.94, 4.55, 39.49], [-5.9, 3.95, 38.59], [0.7, 1.12, 38.59], [1.87, 5.51, 38.21], [2.26, 2.01, 38.15], [-4.48, 5.05, 38.15], [-4.09, 7.5, 37.68], [0.38, 4.52, 37.46], [-0.01, 2.07, 37.0], [-2.21, 4.98, 37.0], [-5.58, 6.5, 36.94], [-0.79, 6.08, 36.56], [1.55, 2.96, 36.56], [-6.39, 7.53, 35.67], [-4.76, 5.47, 35.67], [1.25, 3.48, 34.78], [-0.48, 5.56, 34.81], [-4.5, 5.0, 33.98], [2.28, 2.04, 33.98], [0.4, 4.57, 33.58], [3.78, 2.97, 33.53], [-3.0, 5.95, 33.53], [-5.57, 6.5, 32.95], [-1.11, 3.53, 32.69], [1.49, 3.22, 32.19], [-0.73, 5.98, 32.29], [-3.99, 7.34, 32.05], [0.69, 7.17, 32.1], [3.22, 3.67, 31.94], [-4.86, 8.46, 30.94], [-3.15, 6.21, 30.97], [5.74, 6.35, 48.77], [3.95, 8.63, 48.77], [0.12, 7.81, 47.73], [6.59, 5.19, 47.72], [-1.11, 3.53, 47.75], [8.25, 5.93, 47.54], [1.43, 9.06, 47.54], [-7.07, 5.52, 47.01], [-2.6, 2.54, 46.81], [5.97, 6.01, 46.2], [3.72, 8.98, 46.2], [0.38, 10.47, 46.21], [-3.71, 3.99, 45.83], [-1.49, 1.07, 45.83], [-0.46, 11.52, 44.97], [1.22, 9.41, 44.97], [-1.77, 1.51, 44.11], [-3.42, 3.56, 44.11], [1.55, 8.91, 43.23], [8.15, 6.08, 43.23], [-2.6, 2.53, 42.85], [0.77, 1.01, 42.8], [-5.97, 4.06, 42.79], [0.38, 10.47, 42.33], [-1.11, 3.53, 42.11], [-1.5, 1.08, 41.64], [-3.69, 3.99, 41.64], [-7.07, 5.51, 41.58], [-2.28, 5.09, 41.2], [0.06, 1.97, 41.2], [-7.9, 6.53, 40.3], [-6.24, 4.49, 40.3], [5.68, 6.47, 39.49], [4.02, 8.52, 39.49], [0.06, 7.92, 38.59], [6.66, 5.09, 38.59], [-1.11, 3.53, 38.21], [8.22, 5.97, 38.15], [1.47, 9.02, 38.15], [-7.07, 5.52, 37.68], [-2.6, 2.54, 37.46], [5.94, 6.04, 37.0], [3.75, 8.95, 37.0], [0.38, 10.47, 36.94], [-3.77, 4.1, 36.56], [-1.43, 0.98, 36.56], [-0.43, 11.5, 35.65], [1.22, 9.45, 35.68], [-1.74, 1.49, 34.81], [-3.47, 3.57, 34.78], [1.51, 9.03, 33.99], [8.2, 6.0, 33.92], [-2.61, 2.48, 33.57], [0.78, 1.1, 33.53], [-6.0, 4.08, 33.52], [0.33, 10.56, 32.94], [5.01, 7.27, 32.87], [-1.48, 1.06, 32.29], [-3.71, 3.83, 32.18], [-7.15, 5.66, 32.05], [-2.3, 5.06, 32.06], [0.09, 1.98, 32.06], [0.95, 0.85, 30.96], [-6.3, 4.53, 30.94], [2.76, 4.37, 48.77], [0.97, 6.65, 48.77], [-2.85, 5.82, 47.73], [3.61, 3.21, 47.72], [4.84, 7.49, 47.75], [5.27, 3.95, 47.54], [-1.55, 7.08, 47.54], [-1.12, 9.48, 47.01], [3.35, 6.5, 46.81], [2.99, 4.03, 46.2], [0.74, 7.0, 46.2], [-2.6, 8.49, 46.21], [2.25, 7.96, 45.83], [4.46, 5.04, 45.83], [-3.44, 9.54, 44.97], [-1.76, 7.43, 44.97], [4.18, 5.48, 44.11], [2.53, 7.52, 44.11], [-1.43, 6.92, 43.23], [5.17, 4.1, 43.23], [3.36, 6.5, 42.85], [6.73, 4.98, 42.8], [-0.01, 8.03, 42.79], [-2.6, 8.49, 42.33], [4.84, 7.5, 42.11], [4.45, 5.05, 41.64], [2.26, 7.96, 41.64], [-1.11, 9.48, 41.58], [3.68, 9.06, 41.2], [6.01, 5.93, 41.2], [-1.94, 10.5, 40.3], [-0.28, 8.45, 40.3], [2.7, 4.49, 39.49], [1.04, 6.53, 39.49], [-2.92, 5.93, 38.59], [3.68, 3.11, 38.59], [4.85, 7.49, 38.21], [5.24, 3.99, 38.15], [-1.5, 7.03, 38.15], [-1.11, 9.48, 37.68], [3.36, 6.5, 37.46], [2.97, 4.06, 37.0], [0.77, 6.97, 37.0], [-2.6, 8.49, 36.94], [2.19, 8.06, 36.56], [4.53, 4.94, 36.56], [-3.44, 9.5, 35.68], [-1.78, 7.46, 35.65], [4.14, 5.41, 34.8], [2.56, 7.61, 34.79], [-1.48, 7.0, 33.92], [5.18, 4.01, 34.0], [3.35, 6.51, 33.56], [6.67, 4.95, 33.58], [0.05, 8.05, 33.58], [-2.53, 8.37, 32.92], [1.71, 5.73, 32.88], [4.33, 5.05, 32.18], [2.4, 7.93, 32.14], [-1.12, 9.47, 32.08], [3.49, 9.33, 31.93], [6.04, 5.82, 32.1], [6.88, 4.63, 31.03], [-0.16, 8.36, 31.03]], "relaxed_positions_A": [[-1.72, 5.84, 7.23], [-3.4, 7.85, 8.14], [-1.65, 9.83, 9.25], [-3.89, 5.94, 11.15], [-1.18, 7.93, 12.16], [5.06, 3.97, 13.19], [-1.64, 5.95, 15.01], [-3.42, 7.93, 16.03], [-1.64, 9.92, 17.06], [-3.87, 5.95, 18.87], [-1.18, 7.93, 19.9], [5.06, 3.97, 20.93], [-1.64, 5.95, 22.74], [-3.42, 7.93, 23.77], [-1.64, 9.92, 24.8], [-3.93, 6.03, 26.56], [-1.25, 8.0, 27.66], [4.89, 4.02, 28.59], [-6.18, 5.84, 7.23], [1.07, 1.9, 8.14], [2.82, 3.88, 9.25], [-8.36, 5.94, 11.15], [-5.65, 7.93, 12.16], [0.59, 3.97, 13.19], [-6.11, 5.95, 15.01], [1.05, 1.98, 16.03], [2.83, 3.97, 17.06], [-8.34, 5.95, 18.87], [-5.65, 7.93, 19.9], [0.59, 3.97, 20.93], [-6.11, 5.95, 22.74], [1.05, 1.98, 23.77], [2.81, 3.97, 24.79], [-8.41, 5.96, 26.62], [-5.74, 7.95, 27.61], [0.43, 4.01, 28.72], [2.75, 5.84, 7.23], [1.07, 7.85, 8.14], [2.82, 9.83, 9.25], [0.57, 5.94, 11.15], [3.28, 7.93, 12.16], [0.59, 9.92, 13.19], [2.83, 5.95, 15.01], [1.05, 7.93, 16.03], [2.83, 9.92, 17.06], [0.59, 5.95, 18.87], [3.28, 7.93, 19.9], [0.59, 9.92, 20.93], [2.83, 5.95, 22.74], [1.05, 7.93, 23.77], [2.81, 9.93, 24.79], [0.52, 6.0, 26.71], [3.26, 7.97, 27.73], [0.5, 9.97, 28.6], [7.22, 5.84, 7.23], [5.54, 7.85, 8.14], [-1.65, 3.88, 9.25], [5.04, 5.94, 11.15], [-1.18, 1.98, 12.16], [-3.87, 3.97, 13.19], [7.29, 5.95, 15.01], [5.52, 7.93, 16.03], [-1.64, 3.97, 17.06], [5.06, 5.95, 18.87], [-1.18, 1.98, 19.9], [-3.87, 3.97, 20.93], [7.29, 5.95, 22.74], [5.52, 7.93, 23.77], [-1.66, 3.97, 24.78], [5.04, 5.98, 26.61], [-1.29, 1.95, 27.73], [-3.91, 4.01, 28.56], [-0.22, 2.39, 48.75], [-2.01, 4.67, 48.75], [3.1, 9.79, 47.71], [0.64, 1.23, 47.7], [1.86, 5.51, 47.74], [2.3, 1.97, 47.52], [-4.52, 5.1, 47.53], [-4.1, 7.5, 46.99], [0.38, 4.52, 46.8], [0.02, 2.04, 46.18], [-2.24, 5.01, 46.19], [-5.58, 6.5, 46.2], [-0.73, 5.98, 45.81], [1.49, 3.06, 45.81], [-6.41, 7.56, 44.96], [-4.74, 5.45, 44.96], [1.2, 3.5, 44.09], [-0.45, 5.54, 44.09], [-4.41, 4.94, 43.22], [2.19, 2.12, 43.22], [0.38, 4.52, 42.84], [3.75, 3.0, 42.78], [-2.99, 6.05, 42.78], [-5.58, 6.51, 42.31], [1.87, 5.51, 42.09], [1.48, 3.07, 41.63], [-0.72, 5.98, 41.62], [-4.09, 7.5, 41.56], [0.7, 7.07, 41.19], [3.04, 3.95, 41.19], [-4.92, 8.52, 40.28], [-3.26, 6.47, 40.28], [-0.28, 2.51, 39.48], [-1.94, 4.55, 39.48], [-5.9, 3.95, 38.57], [0.7, 1.12, 38.57], [1.87, 5.51, 38.19], [2.26, 2.01, 38.14], [-4.48, 5.05, 38.13], [-4.09, 7.5, 37.67], [0.38, 4.52, 37.45], [-0.01, 2.08, 36.98], [-2.21, 4.98, 36.98], [-5.58, 6.51, 36.92], [-0.79, 6.08, 36.54], [1.55, 2.96, 36.54], [-6.4, 7.53, 35.66], [-4.76, 5.47, 35.66], [1.24, 3.49, 34.8], [-0.47, 5.56, 34.82], [-4.48, 5.0, 33.95], [2.25, 2.06, 33.96], [0.39, 4.56, 33.55], [3.76, 2.98, 33.54], [-2.97, 5.94, 33.53], [-5.56, 6.49, 32.96], [-1.11, 3.53, 32.69], [1.5, 3.19, 32.24], [-0.72, 5.97, 32.3], [-3.99, 7.35, 32.04], [0.7, 7.16, 32.07], [3.21, 3.68, 31.94], [-4.88, 8.46, 30.96], [-3.15, 6.23, 30.97], [5.74, 6.36, 48.75], [3.95, 8.63, 48.75], [0.12, 7.81, 47.71], [6.59, 5.2, 47.7], [-1.11, 3.53, 47.74], [8.25, 5.93, 47.52], [1.43, 9.06, 47.53], [-7.07, 5.52, 46.99], [-2.6, 2.54, 46.8], [5.97, 6.01, 46.18], [3.72, 8.98, 46.19], [0.38, 10.47, 46.2], [-3.71, 4.0, 45.81], [-1.49, 1.08, 45.81], [-0.46, 11.52, 44.96], [1.22, 9.42, 44.96], [-1.77, 1.51, 44.09], [-3.42, 3.56, 44.09], [1.55, 8.91, 43.22], [8.14, 6.08, 43.22], [-2.6, 2.54, 42.84], [0.77, 1.02, 42.78], [-5.97, 4.06, 42.78], [0.38, 10.48, 42.31], [-1.11, 3.53, 42.09], [-1.5, 1.08, 41.63], [-3.69, 3.99, 41.62], [-7.07, 5.51, 41.56], [-2.28, 5.09, 41.19], [0.06, 1.97, 41.19], [-7.9, 6.54, 40.28], [-6.24, 4.49, 40.28], [5.68, 6.48, 39.48], [4.02, 8.52, 39.48], [0.06, 7.92, 38.57], [6.66, 5.09, 38.57], [-1.11, 3.53, 38.19], [8.22, 5.97, 38.14], [1.47, 9.02, 38.13], [-7.07, 5.52, 37.67], [-2.6, 2.54, 37.45], [5.94, 6.04, 36.98], [3.75, 8.95, 36.98], [0.38, 10.47, 36.92], [-3.77, 4.1, 36.54], [-1.43, 0.98, 36.54], [-0.43, 11.5, 35.64], [1.22, 9.46, 35.67], [-1.74, 1.5, 34.82], [-3.46, 3.56, 34.79], [1.51, 9.03, 33.97], [8.19, 6.01, 33.91], [-2.61, 2.49, 33.55], [0.76, 1.11, 33.53], [-5.97, 4.06, 33.52], [0.34, 10.54, 32.96], [5.0, 7.29, 32.85], [-1.49, 1.07, 32.3], [-3.7, 3.85, 32.21], [-7.14, 5.65, 32.03], [-2.3, 5.07, 32.03], [0.09, 1.98, 32.04], [0.96, 0.84, 30.97], [-6.3, 4.52, 30.94], [2.76, 4.37, 48.75], [0.97, 6.65, 48.75], [-2.86, 5.83, 47.71], [3.61, 3.21, 47.7], [4.84, 7.49, 47.74], [5.27, 3.95, 47.52], [-1.55, 7.08, 47.53], [-1.12, 9.49, 46.99], [3.35, 6.5, 46.8], [2.99, 4.03, 46.18], [0.74, 7.0, 46.19], [-2.6, 8.49, 46.2], [2.25, 7.96, 45.81], [4.46, 5.04, 45.81], [-3.44, 9.54, 44.96], [-1.76, 7.43, 44.96], [4.18, 5.48, 44.09], [2.53, 7.53, 44.09], [-1.43, 6.93, 43.22], [5.17, 4.1, 43.22], [3.36, 6.5, 42.84], [6.73, 4.98, 42.78], [-0.01, 8.03, 42.78], [-2.6, 8.49, 42.31], [4.84, 7.5, 42.09], [4.45, 5.05, 41.63], [2.26, 7.96, 41.62], [-1.11, 9.48, 41.56], [3.68, 9.06, 41.19], [6.01, 5.94, 41.19], [-1.94, 10.5, 40.28], [-0.28, 8.46, 40.28], [2.7, 4.49, 39.48], [1.04, 6.54, 39.48], [-2.92, 5.94, 38.57], [3.68, 3.11, 38.57], [4.84, 7.5, 38.19], [5.24, 3.99, 38.14], [-1.5, 7.04, 38.13], [-1.11, 9.48, 37.67], [3.36, 6.51, 37.45], [2.97, 4.06, 36.98], [0.77, 6.97, 36.98], [-2.6, 8.49, 36.92], [2.19, 8.07, 36.54], [4.53, 4.94, 36.54], [-3.44, 9.51, 35.66], [-1.78, 7.46, 35.64], [4.14, 5.42, 34.8], [2.57, 7.6, 34.79], [-1.47, 6.99, 33.9], [5.17, 4.02, 33.97], [3.36, 6.51, 33.54], [6.67, 4.98, 33.58], [0.07, 8.02, 33.57], [-2.53, 8.39, 32.94], [1.73, 5.71, 32.85], [4.35, 5.04, 32.21], [2.41, 7.93, 32.16], [-1.1, 9.47, 32.06], [3.51, 9.31, 31.91], [6.04, 5.83, 32.08], [6.9, 4.64, 31.04], [-0.16, 8.35, 31.03]], "largest_force_eV_per_A": 0.01}, "run_times": ["structure search with the learned potential PET-MAD and D3 (264 atoms): 787 s on 16 vCPUs (AMD EPYC).", "r²SCAN+rVV10 potentials and edges of a bulk crystal in our DFT code, 2 runs (3 to 16 atoms): 4 to 7 s each on 16 vCPUs (AMD EPYC).", "HSE06 band edges of a bulk crystal in our DFT code, 2 runs (3 to 16 atoms): 7 to 11 s each on 16 vCPUs (AMD EPYC).", "r²SCAN+rVV10 relaxation of a slab in our DFT code, 3 runs (72 to 264 atoms): 65 to 1,207 s each on 16 vCPUs (AMD EPYC, Intel Xeon).", "r²SCAN+rVV10 single point of a slab in our DFT code, 3 runs (72 to 264 atoms): 32 to 319 s each on 16 vCPUs (AMD EPYC)."]}